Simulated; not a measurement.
{"property": "segregation of a dopant, solute or vacancy to a planar fault", "host": "Mo", "host_structure": "bcc", "fault": "coherent twin boundary on (1 1 2)", "guest": "S on a site of Mo", "series": ["Guests on sites of Mo at the coherent twin boundary on (1 1 2) in bcc Mo"], "definition": "A segregation energy is that of the cell with the guest at a site, less that with it at the reference, 9.0 Å from the fault's middle. A negative one means that the fault binds the guest. The crystal is mirrored across the boundary.", "method": "r²SCAN, with plane waves and PAW, in a fixed periodic cell of 168 sites, in which the faults lie 18 Å apart and the guest 8.9 Å from its images. The learned potential PET-MAD, which knows no charge, relaxed 15 starts, with the guest or its neighbours pushed off each site. r²SCAN relaxed every atom, from each ideal site and from a form off it, keeping each start's symmetry, with each grain's centre held sideways. The plane waves faded out smoothly about a cutoff of 450 eV, with Gaussian smearing of 0.2 eV, and energies are taken to zero width. It was relaxed on 4×4×1 k-points, and its energy is on 7×7×2. The DFT code's search for lower electronic states ran on each final structure, on the coarser mesh, and included magnetic ones. PBEsol and RPBE repeated the main sites as single points on r²SCAN's structures, at 300 and 300 eV. The structures were scaled by 0.993 for PBEsol and 1.008 for RPBE, which brings the pure host to that functional's own volume. There is no spin–orbit coupling, and no vibration or temperature. Neighbours are listed out to 3.33 Å, or to 1.22 times the nearest one's distance if that is more.", "known_errors": "These segregation energies haven't been checked against measurements. Wider or longer cells, or denser k-meshes, moved the energies of ten substitutional solutes in nonmagnetic elemental metals by 0.005 eV (5%) on average, and at most by 0.02. Larger cells weren't tried in compounds. A search with three times the starts and no symmetry changed one of 13 cases drawn at random, none of them an interstitial, by over 0.01 eV. That was Ni in TiN, by 0.06, which can leave its site in several directions. A metal's expansion is an estimate, corrected by the finer mesh's stress and a guessed stiffness, and can differ by 0.05 Å from its relaxed structure's.", "doubts": ["Some of these results are doubtful; see the notes after them."], "segregation_energy_on_the_site_nearest_the_fault's_middle_eV": {"r2SCAN": -0.289, "PBEsol": -0.16, "RPBE": -0.247}, "agreement": "The methods agree on the sign. They span 0.129, or 56% of their mean size.", "lowest_site_near_the_fault": {"height_ang": -1.36, "segregation_energy_eV": {"r2SCAN": -0.669, "PBEsol": -0.555, "RPBE": -0.559}}, "sites": [{"height_ang": 0.0, "segregation_energy_eV": {"r2SCAN": -0.289, "PBEsol": -0.16, "RPBE": -0.247}, "r2SCAN": {"without_the_guest": {"neighbours_ang": "2 Mo at 2.729, 2 Mo at 2.762, 4 Mo at 2.767, 4 Mo at 3.171, 2 Mo at 3.186", "bader_charge_e": 0.0}, "neighbours_ang": "1 Mo at 2.441, 2 Mo at 2.481, 2 Mo at 2.578, 2 Mo at 2.668, 1 Mo at 3.196", "move_off_the_site_ang": 0.78, "bader_charge_e": -1.09, "segregation_on_the_coarser_mesh_eV": -0.257}}, {"height_ang": -1.36, "segregation_energy_eV": {"r2SCAN": -0.669, "PBEsol": -0.555, "RPBE": -0.559}, "r2SCAN": {"without_the_guest": {"neighbours_ang": "1 Mo at 2.698, 3 Mo at 2.711, 2 Mo at 2.729, 2 Mo at 2.767, 1 Mo at 3.130, 2 Mo at 3.143, 2 Mo at 3.171", "bader_charge_e": -0.02}, "neighbours_ang": "1 Mo at 2.539, 1 Mo at 2.552, 1 Mo at 2.569, 1 Mo at 2.575, 1 Mo at 2.700, 1 Mo at 2.859, 1 Mo at 2.874, 1 Mo at 2.880, 1 Mo at 2.975, 1 Mo at 3.179, 1 Mo at 3.184, 1 Mo at 3.246, 1 Mo at 3.251", "move_off_the_site_ang": 0.19, "bader_charge_e": -1.08, "segregation_on_the_coarser_mesh_eV": -0.682}}, {"height_ang": -2.61, "segregation_energy_eV": {"r2SCAN": -0.145}, "r2SCAN": {"without_the_guest": {"neighbours_ang": "2 Mo at 2.711, 1 Mo at 2.719, 2 Mo at 2.729, 2 Mo at 2.734, 1 Mo at 2.762, 4 Mo at 3.143, 1 Mo at 3.150, 1 Mo at 3.186", "bader_charge_e": 0.01}, "neighbours_ang": "2 Mo at 2.499, 1 Mo at 2.507, 1 Mo at 2.565, 1 Mo at 2.885, 2 Mo at 2.946, 1 Mo at 2.969, 1 Mo at 2.993, 2 Mo at 3.171, 2 Mo at 3.231", "move_off_the_site_ang": 0.33, "bader_charge_e": -1.05, "segregation_on_the_coarser_mesh_eV": -0.117}}, {"height_ang": -7.75, "segregation_energy_eV": {"r2SCAN": 0.012}, "r2SCAN": {"without_the_guest": {"neighbours_ang": "7 Mo at 2.728, 1 Mo at 2.735, 6 Mo at 3.150", "bader_charge_e": 0.0}, "neighbours_ang": "1 Mo at 2.528, 1 Mo at 2.590, 2 Mo at 2.680, 2 Mo at 2.761, 1 Mo at 2.853, 1 Mo at 2.919, 2 Mo at 3.053, 1 Mo at 3.124, 1 Mo at 3.234, 2 Mo at 3.300", "move_off_the_site_ang": 0.19, "bader_charge_e": -1.05, "segregation_on_the_coarser_mesh_eV": 0.024}}, {"height_ang": -9.04, "role": "the reference", "stands_at_eV": 0.0, "r2SCAN": {"without_the_guest": {"neighbours_ang": "8 Mo at 2.728, 6 Mo at 3.150", "bader_charge_e": 0.0}, "neighbours_ang": "1 Mo at 2.572, 1 Mo at 2.601, 1 Mo at 2.638, 1 Mo at 2.669, 1 Mo at 2.740, 1 Mo at 2.794, 1 Mo at 2.851, 1 Mo at 2.890, 1 Mo at 3.021, 1 Mo at 3.112, 1 Mo at 3.151, 1 Mo at 3.209, 1 Mo at 3.242, 1 Mo at 3.320", "move_off_the_site_ang": 0.18, "bader_charge_e": -1.05}}], "relaxation_volume_at_the_reference_from_the_cell's_pressure_r2SCAN_ang3": -3.1, "clean_fault_r2SCAN": {"energy_mJ_per_m2": 637, "expansion_along_the_normal_ang": 0.07, "volume_for_each_site_ang3": 15.7}, "perfect_crystal_r2SCAN": {"space_group": "Im-3m (229)", "unstrained_cell_to_which_the_indices_refer": {"a_ang": 3.151, "b_ang": 3.151, "c_ang": 3.151, "alpha": 90.0, "beta": 90.0, "gamma": 90.0}, "bulk_modulus_at_fixed_shape_and_sites_GPa": 272}, "structures_r2SCAN": {"about": "The atoms are those nearest the guest, in Å from it, with z along the fault's normal.", "cell_ang": [[0.0, -8.912, 0.0], [8.186, 4.456, 0.0], [0.0, 0.0, 36.151]], "at_a_height_of_0.0_ang": ["S 0.000 0.000 0.000", "Mo -2.337 0.705 0.000", "Mo 1.352 -1.560 -1.375", "Mo 1.352 -1.560 1.375", "Mo -1.459 -1.618 -1.379", "Mo -1.459 -1.618 1.379", "Mo -0.470 0.676 -2.538", "Mo -0.470 0.676 2.538", "Mo 3.125 0.668 0.000", "Mo 1.327 2.906 -1.343", "Mo 1.327 2.906 1.343", "Mo -1.404 2.929 -1.347", "Mo -1.404 2.929 1.347", "Mo 2.248 0.690 -2.622", "Mo 2.248 0.690 2.622", "Mo 0.382 -3.801 0.000", "Mo -3.227 0.672 -2.598", "Mo -3.227 0.672 2.598", "Mo 0.428 -1.557 -3.894", "Mo 0.428 -1.557 3.894", "Mo -2.377 -3.786 0.000", "Mo 4.054 -1.555 -1.361", "Mo 4.054 -1.555 1.361", "Mo -0.499 -3.786 -2.609", "Mo -0.499 -3.786 2.609", "Mo -2.302 -1.553 -3.894", "Mo -2.302 -1.553 3.894", "Mo 0.427 2.897 -3.887", "Mo 0.427 2.897 3.887"], "at_the_reference": ["S 0.000 0.000 0.000", "Mo 0.840 -2.064 -1.285", "Mo -0.978 -2.056 1.257", "Mo 2.633 0.161 -0.014", "Mo 0.824 0.162 2.533", "Mo -0.964 0.158 -2.560", "Mo -2.789 0.162 -0.011", "Mo 0.845 2.397 -1.293", "Mo -0.987 2.400 1.273", "Mo 1.770 -2.083 1.285", "Mo -1.915 -2.075 -1.308", "Mo 1.767 0.173 -2.603", "Mo -1.916 0.176 2.569", "Mo 1.751 2.413 1.274", "Mo -1.894 2.401 -1.294", "Mo -0.073 -4.291 -0.013", "Mo 3.563 -2.063 -1.296", "Mo -0.079 -2.063 3.834", "Mo -0.065 -2.067 -3.859", "Mo 3.561 0.167 2.546", "Mo -3.705 -2.066 1.269", "Mo 3.559 2.388 -1.292", "Mo -3.704 0.165 -2.573", "Mo -0.075 2.393 3.835", "Mo -0.069 2.391 -3.859", "Mo -3.703 2.394 1.266"]}, "notes_on_the_results": {"doubts": ["Every method takes the structures that r²SCAN prefers. At one or more sites, PBEsol prefers another form or spin, so from its own lowest structures its energies would differ."]}, "run_times": ["r²SCAN relaxation of the perfect crystal, in the DFT code (1 atoms): 13 s on 8 vCPUs (AMD EPYC).", "a search of a boundary's structures on the learned potential PET-MAD (28 atoms): 36 s on 16 vCPUs (Intel Xeon).", "r²SCAN relaxation of a fault, with single points of it and of the perfect crystal, in the DFT code, in which at least one calculation stopped for want of memory (28 atoms): 1,728 s on 16 vCPUs (AMD EPYC).", "a search of a guest's sites and forms on the learned potential PET-MAD (168 atoms): 113 s on 16 vCPUs (AMD EPYC 9755).", "r²SCAN runs of the wide cell without a guest, in the DFT code, 2 runs (168 atoms): 193 to 1,948 s each on 16 vCPUs (AMD EPYC).", "r²SCAN relaxation and single point of a guest at one site, in the DFT code, 10 runs (168 atoms): 99 to 180 s each on one H100.", "PBEsol search for the perfect crystal's volume, in the DFT code (1 atoms): 5 s on 8 vCPUs (AMD EPYC).", "PBEsol single points on r²SCAN's structures, in the DFT code, 3 runs (168 atoms): 34 to 41 s each on one H100.", "RPBE search for the perfect crystal's volume, in the DFT code (1 atoms): 6 s on 8 vCPUs (AMD EPYC).", "RPBE single points on r²SCAN's structures, in the DFT code, 3 runs (168 atoms): 36 to 45 s each on one H100."]}